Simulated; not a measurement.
{"series": "Paramagnetic pairs with S on a site of O in β-Ga₂O₃, at the charge 0", "what_changes": "its partner (a small v is a vacancy)", "about": "These values are gathered from the members' own records, and the series may have further members that aren't given here. A pair of members is compared in the methods that have both. The methods disagree on it if two put it in opposite orders, each by more than any stated margin, and it's otherwise too close to tell if one is within that margin. Signs are counted likewise. A percentage is null where the mean size is within the margin. Agreement between methods doesn't show that they're right.", "quantities": [{"quantity": "the principal hyperfine coupling of ⁶⁹Ga, for the shell and along the axis where it's largest in HSE06, in MHz", "methods_and_checks": ["These are calculated by DFT in VASP, in HSE06, a dielectric-dependent PBE0, r²SCAN and PBEsol, all at HSE06's static structure, with no spin–orbit coupling. Even in the hybrids, a small isotropic part can be off by tens of per cent or more for that reason, as each record's tests on radicals show. Each cell has one k-point. For the same spin density a coupling goes as 1/S. Against measured couplings, HSE06's median error in size was 7% for nuclei other than transition-metal guests' own, which passed our check, and 39% for those, which missed it: d³ and d⁵ ions were too small, and the d⁷ and d⁸ ions of Co, Ni and Cu too large."], "members": [{"member": "Be_Ga, S = 1/2", "note": "on site 1 of Ga's 2 kinds (4 O at a mean 1.84 Å in the crystal) and site 1 of O's 3 kinds (3 Ga at a mean 1.91 Å in the crystal); never the lowest charge", "HSE06": -52.5, "DD-PBE0": -52.5, "r²SCAN": -56.5, "PBEsol": -46.4}, {"member": "Fe_Ga, S = 5/2", "note": "on site 1 of O's 3 kinds (3 Ga at a mean 1.91 Å in the crystal) and site 2 of Ga's 2 kinds (6 O at a mean 2.00 Å in the crystal)", "HSE06": 7.02, "DD-PBE0": 6.88, "r²SCAN": 9.05, "PBEsol": 12.6}, {"member": "Mg_Ga, S = 1/2", "note": "on site 1 of O's 3 kinds (3 Ga at a mean 1.91 Å in the crystal) and site 2 of Ga's 2 kinds (6 O at a mean 2.00 Å in the crystal); never the lowest charge", "HSE06": -51.9, "DD-PBE0": -52.2, "r²SCAN": -58.1, "PBEsol": -43.5}, {"member": "N_O, S = 1/2", "note": "on site 1 of O's 3 kinds (3 Ga at a mean 1.91 Å in the crystal) and site 3 of O's 3 kinds (3 Ga at a mean 1.87 Å in the crystal); never the lowest charge", "HSE06": -135.0, "DD-PBE0": -136.0, "r²SCAN": -140.0, "PBEsol": -120.0}, {"member": "Zn_Ga, S = 1/2", "note": "on site 1 of Ga's 2 kinds (4 O at a mean 1.84 Å in the crystal) and site 1 of O's 3 kinds (3 Ga at a mean 1.91 Å in the crystal); never the lowest charge", "HSE06": -51.8, "DD-PBE0": -51.7, "r²SCAN": -56.3, "PBEsol": -46.6}, {"member": "v_Ga, S = 1/2", "note": "on site 1 of Ga's 2 kinds (4 O at a mean 1.84 Å in the crystal) and site 3 of O's 3 kinds (3 Ga at a mean 1.87 Å in the crystal); perhaps not the lowest state", "HSE06": -73.8, "DD-PBE0": -74.4, "r²SCAN": -91.7, "PBEsol": -62.6}], "agreement": {"margin": 1.0, "all methods": {"on_each_member's_sign": {"agree": 6, "disagree": 0}, "on_each_pair's_order": {"agree": 12, "disagree": 2, "too_close_to_tell": 1}}, "DD-PBE0 against HSE06": {"on_each_member's_sign": {"agree": 6, "disagree": 0}, "on_each_pair's_order": {"agree": 12, "disagree": 0, "too_close_to_tell": 3}, "mean_difference": -0.323, "mean_absolute_difference_as_percent_of_the_mean_size": 0.6, "mean_absolute_difference_in_changes_between_members_as_percent_of_their_mean_size": 1.0}, "r²SCAN against HSE06": {"on_each_member's_sign": {"agree": 6, "disagree": 0}, "on_each_pair's_order": {"agree": 12, "disagree": 0, "too_close_to_tell": 3}, "mean_difference": -5.93, "mean_absolute_difference_as_percent_of_the_mean_size": 10.7, "mean_absolute_difference_in_changes_between_members_as_percent_of_their_mean_size": 13.7}, "PBEsol against HSE06": {"on_each_member's_sign": {"agree": 6, "disagree": 0}, "on_each_pair's_order": {"agree": 12, "disagree": 0, "too_close_to_tell": 3}, "mean_difference": 8.58, "mean_absolute_difference_as_percent_of_the_mean_size": 13.8, "mean_absolute_difference_in_changes_between_members_as_percent_of_their_mean_size": 8.8}}}, {"quantity": "the principal hyperfine coupling of ¹⁷O, for the shell and along the axis where it's largest in HSE06, in MHz", "methods_and_checks": ["These are calculated by DFT in VASP, in HSE06, a dielectric-dependent PBE0, r²SCAN and PBEsol, all at HSE06's static structure, with no spin–orbit coupling. Even in the hybrids, a small isotropic part can be off by tens of per cent or more for that reason, as each record's tests on radicals show. Each cell has one k-point. For the same spin density a coupling goes as 1/S. Against measured couplings, HSE06's median error in size was 7% for nuclei other than transition-metal guests' own, which passed our check, and 39% for those, which missed it: d³ and d⁵ ions were too small, and the d⁷ and d⁸ ions of Co, Ni and Cu too large."], "members": [{"member": "Be_Ga, S = 1/2", "note": "on site 1 of Ga's 2 kinds (4 O at a mean 1.84 Å in the crystal) and site 1 of O's 3 kinds (3 Ga at a mean 1.91 Å in the crystal); never the lowest charge", "HSE06": -27.9, "DD-PBE0": -27.8, "r²SCAN": -31.5, "PBEsol": -28.3}, {"member": "Fe_Ga, S = 5/2", "note": "on site 1 of O's 3 kinds (3 Ga at a mean 1.91 Å in the crystal) and site 2 of Ga's 2 kinds (6 O at a mean 2.00 Å in the crystal)", "HSE06": -20.5, "DD-PBE0": -20.5, "r²SCAN": -22.7, "PBEsol": -20.0}, {"member": "Mg_Ga, S = 1/2", "note": "on site 1 of O's 3 kinds (3 Ga at a mean 1.91 Å in the crystal) and site 2 of Ga's 2 kinds (6 O at a mean 2.00 Å in the crystal); never the lowest charge", "HSE06": -176.0, "DD-PBE0": -177.0, "r²SCAN": -184.0, "PBEsol": -151.0}, {"member": "N_O, S = 1/2", "note": "on site 1 of O's 3 kinds (3 Ga at a mean 1.91 Å in the crystal) and site 3 of O's 3 kinds (3 Ga at a mean 1.87 Å in the crystal); never the lowest charge", "HSE06": -43.0, "DD-PBE0": -42.8, "r²SCAN": -49.0, "PBEsol": -48.7}, {"member": "Zn_Ga, S = 1/2", "note": "on site 1 of Ga's 2 kinds (4 O at a mean 1.84 Å in the crystal) and site 1 of O's 3 kinds (3 Ga at a mean 1.91 Å in the crystal); never the lowest charge", "HSE06": -28.2, "DD-PBE0": -28.1, "r²SCAN": -31.3, "PBEsol": -28.6}, {"member": "v_Ga, S = 1/2", "note": "on site 1 of Ga's 2 kinds (4 O at a mean 1.84 Å in the crystal) and site 3 of O's 3 kinds (3 Ga at a mean 1.87 Å in the crystal); perhaps not the lowest state", "HSE06": -184.0, "DD-PBE0": -185.0, "r²SCAN": -195.0, "PBEsol": -165.0}], "agreement": {"margin": 1.0, "all methods": {"on_each_member's_sign": {"agree": 6, "disagree": 0}, "on_each_pair's_order": {"agree": 14, "disagree": 0, "too_close_to_tell": 1}}, "DD-PBE0 against HSE06": {"on_each_member's_sign": {"agree": 6, "disagree": 0}, "on_each_pair's_order": {"agree": 14, "disagree": 0, "too_close_to_tell": 1}, "mean_difference": -0.267, "mean_absolute_difference_as_percent_of_the_mean_size": 0.5, "mean_absolute_difference_in_changes_between_members_as_percent_of_their_mean_size": 0.7}, "r²SCAN against HSE06": {"on_each_member's_sign": {"agree": 6, "disagree": 0}, "on_each_pair's_order": {"agree": 14, "disagree": 0, "too_close_to_tell": 1}, "mean_difference": -5.65, "mean_absolute_difference_as_percent_of_the_mean_size": 7.1, "mean_absolute_difference_in_changes_between_members_as_percent_of_their_mean_size": 4.8}, "PBEsol against HSE06": {"on_each_member's_sign": {"agree": 6, "disagree": 0}, "on_each_pair's_order": {"agree": 14, "disagree": 0, "too_close_to_tell": 1}, "mean_difference": 6.33, "mean_absolute_difference_as_percent_of_the_mean_size": 10.6, "mean_absolute_difference_in_changes_between_members_as_percent_of_their_mean_size": 16.7}}}]}